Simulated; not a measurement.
{"formula": "Zr2Ir12Si7", "space_group": "P-3", "property": "orbital make-up of the electronic states", "method": {"name": "r²SCAN, with Löwdin's projections of the states", "program": "our DFT code", "known_error": "In our tests on 61 crystals, our DFT code and VASP agreed within 0.05 eV on a centre and 1 point on a share nine times in ten, but another choice of orbitals often changes a share by 10 to 60% of itself, and typically moves a centre by 0.1 eV, or by 0.3 for an early metal's d and 0.7 for a metal's p."}, "notes": ["Our DFT code projects the states on free atoms' orbitals, made orthogonal by Löwdin's method, and our own script averages over energy, so counts and shares are approximate.", "A shell's centre is the mean energy of the middle 80% of its filled states, over all its element's atoms, and its marks are the means around their 10% and 90% points. Its count includes its share of the bonds, so a formally empty shell has one too.", "Energies are from the Fermi level, and states are counted down to −12 eV, or −17 for Zr 4d and Si 3p. A shell may have gaps between its marks, so its centre is a mean and needn't be a level. Weight in a distant band can pull a mark far out, and the centre too.", "Densities of states are of both spins, and are converged to about 5%, except beside narrow peaks and in dips. Those at the Fermi level are averaged over about 0.1 eV, so beside a steep edge they take in its tail.", "The rest of the states lies in shells that aren't named, such as most elements' outer s, or in no orbital, as between the atoms. Most metals' empty p shells aren't projected on, so their neighbours' counts and shares take in part of that weight.", "These states are calculated without spin–orbit coupling, which would split Ir 5d."], "values": {"filled_shells": {"Zr 4d": {"electrons_per_atom": 2.9, "centre_eV": -3.19, "lower_mark_eV": -7.3, "upper_mark_eV": -1.0}, "Ir 5d": {"electrons_per_atom": 8.1, "centre_eV": -3.83, "lower_mark_eV": -6.8, "upper_mark_eV": -1.5}, "Si 3p": {"electrons_per_atom": 2.8, "centre_eV": -5.32, "lower_mark_eV": -7.8, "upper_mark_eV": -1.8}}, "states_at_the_fermi_level_per_eV_per_atom": 0.14, "mean_states_per_eV_per_atom_in_ranges_from_the_fermi_level": {"−1.5 to 0 eV": 0.4, "−0.3 to 0 eV": 0.12, "0 to 0.3 eV": 0.24, "0 to 1.5 eV": 0.51}, "shares_at_the_fermi_level_percent": {"Ir 5d": 66, "Si 3p": 12, "Zr 4d": 8, "the rest": 14}, "states_at_the_fermi_level_per_eV_per_atom_of_its_element": {"Zr 4d": 0.12, "Ir 5d": 0.16, "Si 3p": 0.05}}, "structure": {"cell": {"a": 9.652, "c": 3.815}, "sites": [["Zr", "2d", "1/3", "2/3", 0.2474], ["Ir", "6g", 0.0689, 0.4476, 0.7484], ["Ir", "6g", 0.1202, 0.2657, 0.245], ["Si", "1a", 0, 0, 0], ["Si", "6g", 0.1155, 0.7082, 0.7475]], "relaxed_in": "r²SCAN", "starting_structure": "a guess, made by putting other elements into another crystal's structure, and relaxing or resizing it with learned potentials"}, "ground_state": {"method": "r²SCAN", "program": "our DFT code", "energy_above_hull_meV_per_atom": 0, "magnetic_order": "none"}, "notes_on_the_results": {"notes": ["Within 1.5 eV of the Fermi level the density of states, per eV and atom and averaged over about 0.1 eV, is highest (0.84) at the lower end of that range. Within 1.5 eV of the Fermi level it is lowest (0.11) at −0.15 eV."]}, "run_times": {"this_property": ["Our DFT code, r²SCAN single point with density of states (21 atoms, 225 k-points, 1,088-point k-mesh for the density of states): 1.7 min on 16 vCPUs (Intel Xeon)."]}}